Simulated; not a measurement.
{"subject": "Diffusion of C as an interstitial along the Σ5 (310)[001] symmetric tilt boundary of RhAl (CsCl type)", "series": ["Interstitials diffusing along the Σ5 (310)[001] symmetric tilt boundary of RhAl (CsCl type), in which the moving element changes", "Diffusion of C as an interstitial along grain boundaries of RhAl (CsCl type), in which the boundary changes"], "method": "Plane-wave PAW r²SCAN, at a cutoff of 450 eV, with no spin–orbit coupling, zero-point energy, tunnelling or entropy. The periodic cell has 156 sites and one defect, 8.9 Å from its images. Its size is fixed, as are the atoms at its second boundary, 12.7 Å away. The perfect crystal's cell has 128 sites, and meshes that are about as dense. A learned potential proposed the defect's forms and the hops between them, some of several atoms at once, within about 4.5 Å of the boundary. An optimiser of ours then relaxed on r²SCAN's forces the forms that might be lowest, and the forms and saddles of the lowest routes, aiming at 0.03 eV/Å, on 5 k-points and with a Gaussian smearing of 0.25 eV. Those runs had no spin. Hops in which atoms pass from site to site in a ring round the cell, or that take an antisite about half its width from the rest of the defect, were left out. Each relaxed hop was traced from end to end, in steps that move no atom by more than about 1 Å, so a short one may have no points but its ends and its top. No frequencies were calculated. Each energy is a single point on 27 k-points, with a search for lower electronic states, extrapolated from a smearing of 0.15 eV. There the program solves a few k-points and interpolates to the rest, and the search's trials take a coarser mesh. The other methods are such single points on r²SCAN's deciding structures, on 27 k-points, scaled to their own volume of RhAl: PBEsol (390 eV, lengths × 0.9977) and RPBE (390 eV, lengths × 1.0142). Lengths, charges and moments are r²SCAN's. A route is a chain of hops that carries C on without end, at least partly along the named direction, and its migration barrier is its highest point over that defect's lowest form. Each migration barrier counts from the lowest state in its own cell, so where the boundary binds the mover it can have a higher one than the crystal and still carry more.", "known_errors": "In random cases without a gap, a second search, twice as hard and on another potential, changed the easiest direction's value by 0.03 eV on average (2% of the mean value), and by over 0.1 eV in 4 of 32, and the other direction's by 0.02 eV on average (1% of the mean value), and by over 0.1 eV in 3 of 32. In tests, mostly of metals' grain boundaries, a new search in a cell of about twice the area changed the easiest direction's value by 0.15 eV on average (8% of the mean value), and by over 0.1 eV in 7 of 12, and the other direction's by 0.13 eV on average (6% of the mean value), and by over 0.1 eV in 3 of 11. One ordered boundary or interface at 0 K isn't a real one, which is more disordered and has many routes.", "lab_check": "Too few measurements could be compared to pass or fail our migration barriers in conducting compounds. The mean error of r²SCAN was 1.56 eV for 3 loosely measured activation energies of guests in films of TiN (205% of their size, with all of ours too high). Such measurements disagree widely, and a film may have open gaps between its grains.", "clean_boundary": {"method": "r²SCAN", "crystal": "CsCl type", "sigma": 5, "disorientation_deg": 36.87, "energy_J_m2": 1.503, "excess_volume_A": 0.47, "work_of_separation_J_m2": 3.5, "roomiest_hole_radius_A": 2.24, "roomiest_hole_radius_in_the_bulk_A": 1.67, "repeat_in_coincidence_cells": 1, "found_by": "A search of 1,000 trials on interatomic potentials, ranked by the learned PET-MAD, varied the grains' slide, the boundary's number of atoms and its repeat, at the crystal's composition. r²SCAN relaxed the lowest candidates, and this is the lowest of those that ended soundly, or the simplest that ties with it."}, "in_the_perfect_crystal": [{"defect": "C as an interstitial", "searched": {"PET-MAD": {"starts": 23, "forms": 2, "paths": 14}, "r²SCAN": {"forms": 2, "paths": 1}}, "forms": [{"form": "A", "C": {"neighbours_A": {"Al": [1.84, 1.85], "Rh": [2.13, 2.13, 2.13, 2.13]}, "next_atom_beyond_those_A": 3.35, "Voronoi_volume_A3": 8.4, "Bader_charge_e": -1.79}, "over_the_lowest_form_eV": {"r²SCAN": 0.0}}, {"form": "B", "C": {"neighbours_A": {"Rh": [1.88, 1.88], "Al": [2.1, 2.1, 2.1, 2.1]}, "next_atom_beyond_those_A": 3.33, "Voronoi_volume_A3": 8.2, "Bader_charge_e": -2.07}, "over_the_lowest_form_eV": {"r²SCAN": 0.41}}], "main_hops": [{"hop": 1, "between_forms": ["A", "B"], "atoms_that_move_A": [["C", 1.49]], "C_at_the_top": {"neighbours_A": {"Rh": [1.92, 1.92], "Al": [1.94, 1.94]}, "next_atom_beyond_those_A": 2.41, "Voronoi_volume_A3": 8.7, "Bader_charge_e": -1.85}, "top_over_its_two_ends_eV": {"r²SCAN": [0.16]}}], "lowest_route_in_any_direction": {"hops_in_a_repeat": 2, "repeat_A": 2.98, "highest_hop": 1}}], "at_the_boundary": [{"defect": "C as an interstitial", "searched": {"PET-MAD": {"starts": 117, "forms": 29, "paths": 77}, "r²SCAN": {"forms": 5, "paths": 6, "further_tops_looked_at": 5}}, "forms": [{"form": "A", "C": {"height_A": 0.0, "neighbours_A": {"Al": [2.16, 2.16, 2.16, 2.16, 2.45, 2.45], "Rh": [2.26, 2.27]}, "next_atom_beyond_those_A": 3.05, "Voronoi_volume_A3": 9.6}, "over_the_lowest_form_eV": {"r²SCAN": 0.0}}, {"form": "B", "C": {"height_A": 0.0, "neighbours_A": {"Rh": [2.2, 2.2, 2.2, 2.2, 2.33, 2.34], "Al": [2.27, 2.27]}, "next_atom_beyond_those_A": 3.08, "Voronoi_volume_A3": 9.6}, "over_the_lowest_form_eV": {"r²SCAN": 0.31}}, {"form": "C", "C": {"height_A": 0.0, "neighbours_A": {"Rh": [1.95, 1.95, 1.95], "Al": [2.52, 2.52, 2.53, 2.53]}, "next_atom_beyond_those_A": 3.4, "Voronoi_volume_A3": 11.2}, "over_the_lowest_form_eV": {"r²SCAN": 0.45}}, {"form": "D", "C": {"height_A": 0.0, "neighbours_A": {"Al": [1.87, 1.87], "Rh": [2.2, 2.21, 2.31, 2.31]}, "next_atom_beyond_those_A": 3.53, "Voronoi_volume_A3": 10.0}, "over_the_lowest_form_eV": {"r²SCAN": 1.12}}, {"form": "E", "C": {"height_A": 1.52, "neighbours_A": {"Al": [1.9, 1.9], "Rh": [2.03, 2.18, 2.21]}, "next_atom_beyond_those_A": 2.8, "Voronoi_volume_A3": 9.8}, "over_the_lowest_form_eV": {"r²SCAN": 1.36}}], "main_hops": [{"hop": 1, "between_forms": ["B", "C"], "atoms_that_move_A": [["C", 1.51]], "C_at_the_top": {"height_A": 0.0, "neighbours_A": {"Rh": [2.04, 2.04, 2.07], "Al": [2.22, 2.23]}, "next_atom_beyond_those_A": 2.65, "Voronoi_volume_A3": 10.7}, "top_over_its_two_ends_eV": {"r²SCAN": [0.36, 0.23]}, "top_over_the_lowest_form_eV": {"r²SCAN": 0.67}}, {"hop": 2, "between_forms": ["A", "D"], "atoms_that_move_A": [["C", 1.97]], "C_at_the_top": {"height_A": 0.01, "neighbours_A": {"Al": [1.95, 1.95], "Rh": [2.12, 2.12]}, "next_atom_beyond_those_A": 2.86, "Voronoi_volume_A3": 10.7}, "top_over_its_two_ends_eV": {"r²SCAN": [1.51, 0.39]}, "top_over_the_lowest_form_eV": {"r²SCAN": 1.51}}, {"hop": 3, "between_forms": ["B", "D"], "atoms_that_move_A": [["C", 3.22]], "C_at_the_top": {"height_A": 0.0, "neighbours_A": {"Al": [1.88, 2.31], "Rh": [1.89, 1.9]}, "next_atom_beyond_those_A": 2.84, "Voronoi_volume_A3": 10.6}, "top_over_its_two_ends_eV": {"r²SCAN": [1.32, 0.51]}, "top_over_the_lowest_form_eV": {"r²SCAN": 1.62}}, {"hop": 4, "between_forms": ["E", "B"], "atoms_that_move_A": [["C", 2.41]], "C_at_the_top": {"height_A": 1.03, "neighbours_A": {"Rh": [1.93, 1.95], "Al": [1.96, 2.01]}, "next_atom_beyond_those_A": 2.76, "Voronoi_volume_A3": 11.1}, "top_over_its_two_ends_eV": {"r²SCAN": [0.39, 1.44]}, "top_over_the_lowest_form_eV": {"r²SCAN": 1.74}}, {"hop": 5, "between_forms": ["A", "E"], "atoms_that_move_A": [["C", 3.77]], "C_at_the_top": {"height_A": 1.22, "neighbours_A": {"Rh": [1.97, 2.01], "Al": [1.99, 1.99, 2.41, 2.41]}, "next_atom_beyond_those_A": 3.02, "Voronoi_volume_A3": 9.8}, "top_over_its_two_ends_eV": {"r²SCAN": [2.12, 0.77]}, "top_over_the_lowest_form_eV": {"r²SCAN": 2.12}}], "lowest_route_along_[001]": {"hops_in_a_repeat": 2, "repeat_A": {"[001]": 2.98, "[1-30]": 0.0}, "highest_hop": 1, "migration_barrier_eV": {"r²SCAN": 0.67, "PBEsol": 0.58, "RPBE": 0.58}}, "lowest_route_along_[1-30]": {"hops_in_a_repeat": 4, "repeat_A": {"[001]": 2.98, "[1-30]": 9.42}, "highest_hop": 5, "migration_barrier_eV": {"r²SCAN": 2.12, "PBEsol": 2.03, "RPBE": 1.82}}}], "result": {"along [001]": {"migration_barrier_eV": {"r²SCAN": 0.67, "PBEsol": 0.58, "RPBE": 0.58}}, "along [1-30]": {"migration_barrier_eV": {"r²SCAN": 2.12, "PBEsol": 2.03, "RPBE": 1.82}}, "segregation_energy_eV_negative_if_bound": {"r²SCAN": -2.96, "PBEsol": -2.86, "RPBE": -2.52}, "easiest_top_over_the_lowest_state_in_the_perfect_crystal_eV": {"r²SCAN": -2.29, "PBEsol": -2.27, "RPBE": -1.94}, "easiest_direction_less_the_perfect_crystal_eV": {"r²SCAN": 0.11, "PBEsol": 0.05, "RPBE": 0.11}, "with_the_segregation_energy_counted": {"about": "That difference plus the segregation energy is the change in the activation energy of the flux that this defect carries, while it's dilute and in equilibrium with the perfect crystal. A strongly bound one soon fills its sites, and then gains less. Another defect may carry more.", "easiest_direction_less_the_perfect_crystal_eV": {"r²SCAN": -2.86, "PBEsol": -2.8, "RPBE": -2.41}, "agreement": "The methods agree on the sign. In r²SCAN, PBEsol and RPBE that flux has a lower activation energy along the boundary. They span 0.45 eV, or 16% of the largest."}, "log10_rates": {"about": "The common logarithm of (kT/h) exp(−E/kT), per second, with that migration barrier as E. The prefactor is assumed, and entropies and correlation are left out, so it may be off by a few powers of ten. It's for a defect that is already there.", "at_100_C": {"easiest direction": {"r²SCAN": 3.8, "PBEsol": 5.1, "RPBE": 5.1, "spread": 1.3}, "perfect crystal": {"r²SCAN": 5.3, "PBEsol": 5.7, "RPBE": 6.5, "spread": 1.2}}, "at_400_C": {"easiest direction": {"r²SCAN": 8.1, "PBEsol": 8.8, "RPBE": 8.8, "spread": 0.7}, "perfect crystal": {"r²SCAN": 9.0, "PBEsol": 9.2, "RPBE": 9.6, "spread": 0.6}}}}, "structures": {"of": "C as an interstitial, at the boundary, relaxed in r²SCAN", "cell_A": [[8.9356, 0.0, 0.0], [0.0, 9.419, 0.0], [0.0, 0.0, 25.4271]], "boundary_at_z_A": 12.71, "symbols": "Al Rh Rh Al Al Al Al Rh Al Rh Rh Al Al Al Al Rh Al Rh Rh Al Al Al Al Rh Rh Rh Al Al Rh Al Rh Rh Al Al Rh Rh Al Rh Al Al Rh Rh Al Al Rh Al Rh Rh Al Al Rh Rh Al Al Rh Al Rh Rh Al Al Rh Rh Al Rh Al Al Rh Rh Rh Rh Al Al Rh Al Rh Rh Al Al Rh Rh Al Rh Al Al Rh Rh Al Al Rh Al Rh Rh Al Al Rh Rh Al Al Rh Al Rh Rh Al Al Rh Rh Al Rh Al Al Rh Rh Rh Rh Al Al Rh Al Rh Rh Al Al Rh Rh Al Rh Al Al Rh Rh Al Al Rh Al Rh Rh Al Al Rh Rh Al Al Rh Al Rh Rh Al Al Rh Rh Al Rh Al Al Rh Rh C", "lowest_form_A": [[1.49, 8.92, 0.0], [0.0, 4.36, 0.0], [0.0, 1.32, 1.29], [1.49, 6.07, 1.3], [1.49, 3.24, 1.94], [1.49, 3.24, 23.49], [1.49, 6.07, 24.12], [0.0, 1.32, 24.13], [4.47, 8.92, 0.0], [2.98, 4.36, 0.0], [2.98, 1.32, 1.29], [4.47, 6.07, 1.3], [4.47, 3.24, 1.94], [4.47, 3.24, 23.49], [4.47, 6.07, 24.12], [2.98, 1.32, 24.13], [7.45, 8.92, 0.0], [5.96, 4.36, 0.0], [5.96, 1.32, 1.29], [7.45, 6.07, 1.3], [7.45, 3.24, 1.94], [7.45, 3.24, 23.49], [7.45, 6.07, 24.12], [5.96, 1.32, 24.13], [0.0, 7.96, 2.08], [-0.0, 5.1, 3.06], [1.49, 0.45, 3.06], [1.49, 7.06, 3.97], [-0.0, 2.35, 4.02], [1.49, 4.2, 4.95], [0.0, 8.94, 4.96], [-0.0, 6.11, 5.86], [1.49, 1.42, 5.88], [1.49, 8.0, 6.84], [-0.0, 3.3, 6.86], [-0.0, 0.48, 7.76], [1.49, 5.21, 7.76], [-0.0, 7.06, 8.69], [1.48, 2.36, 8.75], [1.48, 8.96, 9.66], [0.01, 4.3, 9.67], [0.01, 1.45, 10.65], [1.49, 6.17, 10.74], [1.53, 3.38, 11.45], [-0.01, 8.08, 11.43], [1.49, 0.44, 12.72], [0.01, 5.08, 12.72], [-0.01, 8.08, 14.0], [1.53, 3.38, 13.98], [1.49, 6.17, 14.69], [0.01, 1.45, 14.78], [0.01, 4.3, 15.76], [1.49, 8.96, 15.77], [1.49, 2.36, 16.68], [0.0, 7.06, 16.74], [1.49, 5.21, 17.67], [-0.0, 0.48, 17.66], [-0.0, 3.3, 18.57], [1.49, 8.0, 18.59], [1.49, 1.42, 19.55], [-0.0, 6.11, 19.57], [0.0, 8.94, 20.47], [1.49, 4.2, 20.48], [-0.0, 2.35, 21.4], [1.49, 7.06, 21.46], [1.49, 0.45, 22.37], [0.0, 5.1, 22.37], [0.0, 7.96, 23.35], [2.98, 7.96, 2.08], [2.98, 5.1, 3.06], [4.47, 0.45, 3.06], [4.47, 7.06, 3.97], [2.98, 2.35, 4.02], [4.47, 4.2, 4.95], [2.98, 8.94, 4.97], [2.98, 6.11, 5.86], [4.47, 1.42, 5.88], [4.47, 8.0, 6.84], [2.98, 3.3, 6.84], [2.98, 0.49, 7.79], [4.47, 5.21, 7.76], [2.98, 7.06, 8.68], [4.47, 2.36, 8.75], [4.47, 8.96, 9.66], [2.98, 4.29, 9.62], [2.98, 1.44, 10.66], [4.47, 6.17, 10.74], [4.43, 3.38, 11.45], [2.98, 8.08, 11.41], [4.47, 0.44, 12.71], [2.98, 5.44, 12.71], [2.98, 8.08, 14.02], [4.43, 3.38, 13.98], [4.47, 6.17, 14.69], [2.98, 1.44, 14.77], [2.98, 4.29, 15.8], [4.47, 8.96, 15.77], [4.47, 2.36, 16.68], [2.98, 7.06, 16.75], [4.47, 5.21, 17.67], [2.98, 0.49, 17.64], [2.98, 3.3, 18.59], [4.47, 8.0, 18.59], [4.47, 1.42, 19.55], [2.98, 6.11, 19.57], [2.98, 8.94, 20.46], [4.47, 4.2, 20.48], [2.98, 2.35, 21.41], [4.47, 7.06, 21.46], [4.47, 0.45, 22.37], [2.98, 5.11, 22.37], [2.98, 7.96, 23.34], [5.96, 7.96, 2.08], [5.96, 5.1, 3.06], [7.45, 0.45, 3.06], [7.45, 7.06, 3.97], [5.96, 2.35, 4.02], [7.45, 4.2, 4.95], [5.96, 8.94, 4.96], [5.96, 6.11, 5.86], [7.45, 1.42, 5.88], [7.45, 8.0, 6.84], [5.96, 3.3, 6.86], [5.96, 0.48, 7.76], [7.45, 5.2, 7.78], [5.96, 7.06, 8.69], [7.45, 2.35, 8.76], [7.44, 8.97, 9.66], [5.95, 4.3, 9.67], [5.95, 1.45, 10.65], [7.45, 6.16, 10.77], [7.44, 3.35, 11.42], [5.96, 8.08, 11.43], [7.45, 0.51, 12.71], [5.94, 5.08, 12.72], [5.97, 8.08, 14.0], [7.45, 3.35, 14.01], [7.45, 6.16, 14.66], [5.95, 1.45, 14.78], [5.95, 4.3, 15.76], [7.45, 8.97, 15.76], [7.45, 2.35, 16.67], [5.96, 7.06, 16.74], [7.45, 5.2, 17.65], [5.96, 0.48, 17.66], [5.96, 3.3, 18.57], [7.45, 8.0, 18.59], [7.45, 1.42, 19.55], [5.96, 6.11, 19.57], [5.96, 8.94, 20.47], [7.45, 4.2, 20.48], [5.96, 2.35, 21.4], [7.45, 7.06, 21.46], [7.45, 0.45, 22.37], [5.96, 5.1, 22.37], [5.96, 7.96, 23.35], [2.98, 2.39, 12.72]], "top_of_the_easiest_route_A": [[1.49, 8.92, 0.0], [0.0, 4.36, 0.0], [0.0, 1.32, 1.29], [1.49, 6.07, 1.3], [1.49, 3.24, 1.94], [1.49, 3.24, 23.49], [1.49, 6.07, 24.12], [0.0, 1.32, 24.13], [4.47, 8.92, 0.0], [2.98, 4.36, 0.0], [2.98, 1.32, 1.29], [4.47, 6.07, 1.3], [4.47, 3.24, 1.94], [4.47, 3.24, 23.49], [4.47, 6.07, 24.12], [2.98, 1.32, 24.13], [7.45, 8.92, 0.0], [5.96, 4.36, 0.0], [5.96, 1.32, 1.29], [7.45, 6.07, 1.3], [7.45, 3.24, 1.94], [7.45, 3.24, 23.49], [7.45, 6.07, 24.12], [5.96, 1.32, 24.13], [0.0, 7.96, 2.08], [0.0, 5.1, 3.06], [1.49, 0.44, 3.05], [1.49, 7.06, 3.96], [-0.0, 2.35, 4.02], [1.49, 4.2, 4.94], [-0.0, 8.93, 4.95], [0.0, 6.11, 5.86], [1.49, 1.42, 5.86], [1.49, 8.0, 6.83], [-0.0, 3.3, 6.84], [-0.01, 0.48, 7.74], [1.5, 5.2, 7.76], [-0.0, 7.06, 8.68], [1.49, 2.35, 8.73], [1.47, 8.99, 9.62], [-0.0, 4.3, 9.64], [-0.01, 1.44, 10.63], [1.48, 6.14, 10.68], [1.46, 3.29, 11.39], [-0.0, 8.09, 11.41], [1.47, 0.58, 12.71], [0.06, 5.11, 12.72], [0.0, 8.09, 14.01], [1.46, 3.29, 14.04], [1.48, 6.14, 14.75], [-0.0, 1.44, 14.8], [0.0, 4.3, 15.79], [1.47, 8.99, 15.81], [1.49, 2.35, 16.7], [0.0, 7.06, 16.75], [1.5, 5.2, 17.68], [-0.0, 0.48, 17.68], [0.0, 3.3, 18.58], [1.49, 8.0, 18.6], [1.49, 1.42, 19.57], [0.0, 6.11, 19.57], [0.0, 8.93, 20.48], [1.49, 4.2, 20.48], [0.0, 2.35, 21.41], [1.49, 7.06, 21.46], [1.49, 0.45, 22.38], [0.0, 5.1, 22.37], [-0.0, 7.96, 23.35], [2.98, 7.96, 2.07], [2.98, 5.11, 3.06], [4.47, 0.44, 3.05], [4.47, 7.06, 3.96], [2.98, 2.35, 4.02], [4.47, 4.2, 4.94], [2.98, 8.93, 4.95], [2.98, 6.11, 5.86], [4.47, 1.42, 5.86], [4.47, 8.0, 6.83], [2.98, 3.3, 6.85], [2.98, 0.48, 7.74], [4.46, 5.2, 7.76], [2.98, 7.07, 8.7], [4.47, 2.35, 8.73], [4.48, 8.98, 9.63], [2.98, 4.3, 9.66], [2.99, 1.44, 10.61], [4.48, 6.16, 10.74], [4.52, 3.31, 11.4], [2.9, 8.11, 11.41], [4.44, 0.47, 12.71], [2.95, 4.82, 12.72], [2.9, 8.11, 14.02], [4.52, 3.31, 14.03], [4.48, 6.16, 14.69], [3.0, 1.44, 14.82], [2.99, 4.3, 15.77], [4.49, 8.98, 15.8], [4.48, 2.35, 16.7], [2.98, 7.08, 16.73], [4.46, 5.21, 17.67], [2.98, 0.48, 17.69], [2.98, 3.3, 18.58], [4.47, 8.0, 18.6], [4.47, 1.42, 19.57], [2.98, 6.11, 19.57], [2.98, 8.93, 20.48], [4.47, 4.2, 20.48], [2.98, 2.35, 21.41], [4.47, 7.06, 21.46], [4.47, 0.45, 22.38], [2.98, 5.11, 22.37], [2.98, 7.96, 23.35], [5.96, 7.96, 2.07], [5.96, 5.1, 3.05], [7.45, 0.45, 3.05], [7.45, 7.06, 3.96], [5.96, 2.35, 4.01], [7.45, 4.2, 4.94], [5.96, 8.93, 4.95], [5.96, 6.11, 5.85], [7.44, 1.42, 5.86], [7.44, 7.99, 6.82], [5.96, 3.3, 6.84], [5.96, 0.48, 7.74], [7.44, 5.2, 7.75], [5.96, 7.06, 8.68], [7.44, 2.35, 8.73], [7.44, 8.95, 9.65], [5.96, 4.3, 9.64], [5.97, 1.44, 10.63], [7.44, 6.17, 10.76], [7.45, 3.35, 11.41], [5.93, 8.07, 11.41], [7.44, 0.48, 12.72], [5.98, 5.1, 12.72], [5.94, 8.08, 14.01], [7.45, 3.36, 14.02], [7.44, 6.18, 14.67], [5.97, 1.44, 14.8], [5.97, 4.3, 15.79], [7.44, 8.95, 15.78], [7.45, 2.35, 16.7], [5.96, 7.06, 16.75], [7.45, 5.21, 17.68], [5.96, 0.48, 17.68], [5.96, 3.3, 18.58], [7.45, 7.99, 18.61], [7.45, 1.42, 19.57], [5.96, 6.11, 19.58], [5.96, 8.93, 20.48], [7.45, 4.2, 20.49], [5.96, 2.35, 21.41], [7.45, 7.06, 21.46], [7.45, 0.45, 22.38], [5.96, 5.1, 22.37], [5.96, 7.96, 23.35], [2.15, 6.73, 12.72]]}, "run_times": ["search for forms and paths on the learned potential PET-MAD (157 atoms): 1,308 s on 16 vCPUs (AMD EPYC).", "r²SCAN relaxations of forms, paths and saddles in the DFT code, 19 runs (129 to 157 atoms): 90 to 2,502 s each on 8 vCPUs (AMD EPYC, Intel Xeon).", "search for forms and paths on the learned potential PET-MAD, 8 runs (129 to 157 atoms): 2 to 1,189 s each on 8 vCPUs (AMD EPYC, Intel Xeon).", "r²SCAN single point, with a search for lower electronic states, in the DFT code, 13 runs (129 to 157 atoms): 30 to 49 s each on one H100.", "PBEsol stresses of the perfect crystal, for its lattice, in the DFT code (2 atoms): 10 s on 16 vCPUs (AMD EPYC).", "PBEsol single point, with a search for lower electronic states, in the DFT code, 7 runs (128 to 157 atoms): 20 to 27 s each on one H100.", "RPBE stresses of the perfect crystal, for its lattice, in the DFT code (2 atoms): 8 s on 16 vCPUs (AMD EPYC).", "RPBE single point, with a search for lower electronic states, in the DFT code, 7 runs (128 to 157 atoms): 19 to 34 s each on one H100.", "r²SCAN single point, with a search for lower electronic states, in the DFT code (156 atoms): 38 s on one H200.", "r²SCAN single point, with a search for lower electronic states, in the DFT code (128 atoms): 207 s on 16 vCPUs (AMD EPYC)."]}